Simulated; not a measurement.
{"formula": "Y3Pd5Si", "space_group": "Imma", "property": "orbital make-up of the electronic states", "method": {"name": "r²SCAN, with Löwdin's projections of the states", "program": "our DFT code", "known_error": "In our tests on 61 crystals, our DFT code and VASP agreed within 0.05 eV on a centre and 1 point on a share nine times in ten, but another choice of orbitals often changes a share by 10 to 60% of itself, and typically moves a centre by 0.1 eV, or by 0.3 for an early metal's d and 0.7 for a metal's p."}, "notes": ["Our DFT code projects the states on free atoms' orbitals, made orthogonal by Löwdin's method, and our own script averages over energy, so counts and shares are approximate.", "A shell's centre is the mean energy of the middle 80% of its filled states, over all its element's atoms, and its marks are the means around their 10% and 90% points. Its count includes its share of the bonds, so a formally empty shell has one too.", "Energies are from the Fermi level, and states are counted down to −12 eV, or −17 for Y 4d and Si 3p. A shell may have gaps between its marks, so its centre is a mean and needn't be a level. Weight in a distant band can pull a mark far out, and the centre too.", "Densities of states are of both spins, and are converged to about 5%, except beside narrow peaks and in dips. Those at the Fermi level are averaged over about 0.1 eV, so beside a steep edge they take in its tail.", "The rest of the states lies in shells that aren't named, such as most elements' outer s, or in no orbital, as between the atoms. Most metals' empty p shells aren't projected on, so their neighbours' counts and shares take in part of that weight.", "The d shell of Y is wide enough to take in part of the neighbours' states, so its weight in the filled states and at the Fermi level can be too high."], "values": {"filled_shells": {"Y 4d": {"electrons_per_atom": 1.9, "centre_eV": -2.44, "lower_mark_eV": -4.8, "upper_mark_eV": -0.3}, "Pd 4d": {"electrons_per_atom": 9.3, "centre_eV": -3.35, "lower_mark_eV": -4.6, "upper_mark_eV": -2.0}, "Si 3p": {"electrons_per_atom": 3.0, "centre_eV": -3.73, "lower_mark_eV": -5.7, "upper_mark_eV": -0.5}}, "states_at_the_fermi_level_per_eV_per_atom": 0.43, "mean_states_per_eV_per_atom_in_ranges_from_the_fermi_level": {"−1.5 to 0 eV": 0.47, "−0.3 to 0 eV": 0.52, "0 to 0.3 eV": 0.45, "0 to 1.5 eV": 0.55}, "shares_at_the_fermi_level_percent": {"Y 4d": 45, "Pd 4d": 18, "Si 3p": 11, "the rest": 25}, "states_at_the_fermi_level_per_eV_per_atom_of_its_element": {"Y 4d": 0.58, "Pd 4d": 0.14, "Si 3p": 0.43}}, "structure": {"cell": {"a": 7.282, "b": 12.581, "c": 7.47}, "sites": [["Y", "4e", 0, 0.25, 0.6419], ["Y", "8h", 0, 0.05, 0.2755], ["Pd", "4c", 0.25, 0.25, 0.25], ["Pd", "16j", 0.2044, 0.1069, 0.9382], ["Si", "4e", 0, 0.25, 0.0357]], "relaxed_in": "r²SCAN", "starting_structure": "a guess, made by putting other elements into another crystal's structure, and relaxing or resizing it with learned potentials"}, "ground_state": {"method": "r²SCAN", "program": "our DFT code", "energy_above_hull_meV_per_atom": 0, "magnetic_order": "none"}, "notes_on_the_results": {"notes": ["Within 1.5 eV of the Fermi level the density of states, per eV and atom and averaged over about 0.1 eV, is highest (0.70) at +0.60 eV. Within 1.5 eV of the Fermi level it is lowest (0.33) at −1.30 eV."]}, "run_times": {"this_property": ["Our DFT code, r²SCAN single point with density of states (18 atoms, 6×6×6 k-mesh, 11×11×11 k-mesh for the density of states): 72 s on 16 vCPUs (AMD EPYC)."]}}